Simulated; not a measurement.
{"material": "amorphous As₃₉Si₈Ge₆Se₄₇", "family": "chalcogenide glasses", "design": {"Ge": 6, "As": 39, "Sb": 0, "Si": 8, "Ga": 0, "chalcogens": {"Se": 100}}, "nominal_atomic_percent": {"As": 39, "Si": 8, "Ge": 6, "Se": 47.0}, "method": "One small cell of this glass, which a learned potential quenched from the melt. r²SCAN-D3 in the DFT code relaxed the atoms without spin, in a cell whose volume the potential had set, and HSE06 was run on the result. A gap lies between a cell's highest filled and lowest empty levels at Γ. The gap without tail states leaves about four orbitals per hundred atoms out of each band. The formation energy is from the elements' crystals, with no correction. The quench is many orders of magnitude faster than any real melt's, and the glass has no hydrogen or pores, so a deposited film may be denser or lighter. This composition may crystallise or unmix when it is really melted. In tests r²SCAN-D3 lowered the potential's resting cells by 20 to 75 meV/atom, so the potential's structures are approximate.", "check_against_measurements": "None of these values has been checked against measurements.", "atoms_in_the_cell": {"As": 32, "Ge": 5, "Se": 38, "Si": 6}, "shows_crystalline_order": false, "formation_energy_ev_per_atom": -0.111, "r2scan_gap_ev": 1.423, "r2scan_gap_without_tail_states_ev": 1.815, "hse06_gap_ev": 1.898, "hse06_gap_without_tail_states_ev": 2.317, "relaxation": {"converged": true, "steps": 18, "energy_change_ev": -1.089, "largest_force_left_ev_per_angstrom": 0.06}, "structure_from_the_learned_potential": {"cubic_cell_side_angstrom": 13.457, "positions_angstrom": {"As": [[13.427, 5.931, 4.306], [9.941, 1.651, 0.066], [5.08, 5.729, 2.739], [2.766, 1.028, 0.86], [5.497, 8.27, 7.167], [10.934, 12.002, 3.178], [13.251, 7.774, 7.618], [2.232, 6.364, 12.418], [8.919, 3.779, 12.701], [2.791, 5.899, 8.658], [12.79, 10.342, 3.496], [9.427, 12.701, 9.132], [1.309, 4.141, 5.399], [12.748, 0.923, 8.904], [6.032, 8.022, 2.493], [11.953, 12.653, 0.991], [1.215, 7.681, 5.605], [2.479, 13.05, 12.238], [2.822, 6.896, 2.882], [8.829, 1.006, 2.205], [13.03, 1.133, 2.172], [11.532, 3.009, 1.401], [6.498, 1.727, 1.882], [0.074, 6.991, 11.202], [7.98, 8.224, 7.346], [2.917, 5.9, 6.139], [6.508, 12.09, 0.383], [7.203, 11.03, 11.702], [9.214, 12.479, 11.604], [10.751, 10.563, 12.257], [9.917, 2.971, 3.309], [4.439, 10.699, 0.804]], "Ge": [[3.796, 1.772, 4.142], [10.727, 7.816, 5.099], [6.419, 11.507, 7.661], [8.645, 9.725, 13.166], [7.299, 3.863, 1.053]], "Se": [[2.916, 12.554, 9.012], [11.403, 8.45, 2.877], [1.587, 4.121, 12.988], [3.523, 13.24, 2.796], [5.945, 6.706, 10.717], [11.537, 5.656, 5.738], [8.358, 7.469, 5.096], [9.572, 5.665, 9.789], [3.463, 10.841, 12.092], [7.098, 13.429, 8.862], [0.158, 1.57, 11.091], [2.363, 3.491, 3.297], [8.577, 4.92, 2.745], [13.052, 5.011, 9.86], [8.498, 7.359, 13.126], [1.285, 11.723, 6.012], [5.308, 8.532, 0.23], [5.282, 9.853, 8.942], [4.346, 1.056, 12.483], [6.459, 4.66, 7.911], [11.863, 6.425, 12.83], [1.45, 9.15, 8.823], [6.094, 2.401, 4.15], [3.149, 1.583, 6.428], [10.509, 9.075, 10.346], [0.237, 11.023, 1.348], [5.047, 11.994, 5.75], [5.29, 5.01, 0.48], [8.024, 10.764, 1.756], [10.418, 1.438, 9.342], [1.623, 7.691, 0.897], [8.388, 10.52, 6.784], [7.199, 3.058, 11.167], [11.981, 0.441, 4.215], [12.661, 11.984, 9.292], [2.974, 3.584, 9.389], [4.055, 8.823, 3.656], [11.654, 9.359, 6.686]], "Si": [[7.352, 5.031, 9.998], [10.106, 7.128, 11.514], [3.168, 12.792, 6.761], [1.136, 3.618, 10.794], [1.141, 11.34, 8.257], [5.145, 6.388, 8.605]]}}, "structure_relaxed_by_dft": {"cubic_cell_side_angstrom": 13.457, "positions_angstrom": {"As": [[0.171, 6.04, 4.232], [9.979, 1.623, 0.277], [5.215, 5.974, 2.865], [2.396, 1.106, 0.964], [5.563, 8.142, 7.122], [10.907, 11.65, 3.798], [13.182, 7.797, 7.495], [2.239, 6.214, 12.393], [8.982, 3.742, 12.898], [2.979, 5.913, 8.725], [12.819, 10.004, 3.635], [9.405, 12.641, 8.82], [1.284, 4.205, 5.477], [12.705, 1.051, 8.514], [5.996, 8.354, 2.667], [11.588, 12.379, 1.486], [1.353, 7.758, 5.638], [2.209, 13.029, 12.461], [2.878, 6.796, 2.9], [8.868, 0.982, 2.434], [12.821, 0.835, 2.573], [11.53, 2.872, 1.807], [6.57, 1.618, 1.987], [0.207, 7.106, 11.133], [8.031, 8.287, 7.353], [2.951, 5.915, 6.209], [6.668, 12.343, 13.455], [7.263, 11.065, 11.428], [9.303, 12.483, 11.311], [10.871, 10.621, 11.955], [9.877, 2.905, 3.68], [4.816, 10.951, 0.941]], "Ge": [[3.759, 1.786, 4.134], [10.635, 7.619, 5.026], [6.391, 11.451, 7.486], [8.737, 9.863, 12.959], [7.336, 3.814, 1.201]], "Se": [[2.896, 12.578, 8.87], [11.129, 8.406, 2.842], [1.3, 4.037, 12.898], [3.339, 13.298, 2.812], [6.149, 6.653, 10.744], [11.654, 5.57, 5.589], [8.346, 7.096, 5.307], [9.726, 5.587, 9.898], [3.113, 10.849, 12.727], [7.092, 13.414, 8.634], [0.009, 1.607, 10.783], [2.331, 3.556, 3.386], [8.656, 4.835, 2.894], [13.208, 5.208, 9.707], [8.629, 7.464, 13.143], [1.313, 11.882, 5.794], [5.483, 8.74, 0.337], [5.414, 9.787, 8.878], [4.017, 1.118, 12.62], [6.676, 4.516, 7.977], [11.993, 6.754, 12.805], [1.262, 9.303, 8.71], [6.046, 2.385, 4.197], [3.236, 1.661, 6.44], [10.385, 9.043, 10.169], [0.006, 10.853, 1.471], [4.993, 11.894, 5.618], [5.444, 5.168, 0.645], [8.2, 11.111, 1.467], [10.329, 1.442, 8.717], [1.699, 7.498, 0.873], [8.174, 10.475, 6.305], [7.42, 2.975, 11.2], [11.771, 0.282, 4.69], [12.606, 12.145, 8.983], [3.048, 3.626, 9.483], [3.843, 8.87, 3.664], [11.51, 9.294, 6.531]], "Si": [[7.526, 4.954, 10.067], [10.176, 7.197, 11.504], [3.206, 12.865, 6.624], [1.064, 3.622, 10.672], [1.094, 11.444, 8.008], [5.337, 6.271, 8.64]]}}, "run_times": ["a learned potential's quench at 0.5 K/ps in LAMMPS, 4 melts to a run, 4 runs (400 atoms): 4,734 to 7,288 s each on 4 vCPUs (AMD EPYC, Intel Xeon).", "a learned potential's quench of 6 small cells in LAMMPS (81 atoms): 281 s on 4 vCPUs (AMD EPYC).", "r²SCAN-D3 relaxation, 6 runs (81 to 83 atoms): 170 to 604 s each on 16 vCPUs (Intel Xeon).", "r²SCAN-D3 single point, 6 runs (81 to 83 atoms): 12 to 22 s each on 16 vCPUs (Intel Xeon).", "HSE06 single point, 6 runs (81 to 83 atoms): 29 to 70 s each on 16 vCPUs (AMD EPYC, Intel Xeon)."]}